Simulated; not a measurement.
{"formula": "AgPS2", "space_group": "R-3", "property": "elastic stiffness", "method": {"name": "r²SCAN, from the stresses under strains of about 1% with the atoms relaxed, at 0 K", "program": "dft", "known_error": "In our tests of r²SCAN on semiconductors and insulators without moments, the bulk modulus was typically 6% from the measured one (167 crystals), and the shear modulus 4%, mostly too high (57)."}, "notes": ["The constants are the independent ones, in Voigt's notation, with x along a and y in the plane of a and b.", "The first three moduli are a polycrystal's, as Hill's means of Reuss's and Voigt's bounds, and they give the sound speeds and the Debye temperature. The hydrostatic bulk modulus is a single crystal's, in the limit of zero pressure. The minimum conductivity is Cahill's estimate of what vibrations alone would carry in the same solid fully disordered, at high temperature, and isn't the crystal's.", "An elastically stable crystal can still have unstable vibrations.", "The remaining notes are on the crystal's structure and ground state.", "r²SCAN puts Cu's and Ag's filled d levels too high, so such a compound's gap is typically 0.6 to 1.1 eV too narrow, and can close."], "caution": "Some of these results are doubtful; see the notes after them.", "structure": {"cell": {"a": 13.562, "c": 9.632}, "sites": [["Ag", "18f", 0.0061, 0.4163, 0.3172], ["P", "18f", 0.0421, 0.16, 0.2864], ["S", "18f", 0.0296, 0.444, 0.8322], ["S", "18f", 0.041, 0.1576, 0.8182]], "relaxed_in": "r²SCAN", "starting_structure": "a guess, made by putting other elements into another crystal's structure, and relaxing or resizing it with learned potentials"}, "values": {"bulk_modulus_GPa": 34.2, "shear_modulus_GPa": 13.2, "young_modulus_GPa": 35.0, "poisson_ratio": 0.33, "elastically_stable": true, "elastic_constants_GPa": {"C11": 72.7, "C12": 33.1, "C13": 29.9, "C33": 28.5, "C44": 14.1, "C14": 1.8, "C15": -1.4}, "density_g_per_cm3": 3.95, "hydrostatic_bulk_modulus_GPa": 28.4, "bulk_modulus_bounds_GPa": [28.4, 40.0], "shear_modulus_bounds_GPa": [11.4, 15.0], "universal_anisotropy_index": 2.0, "bulk_over_shear_modulus": 2.59, "young_moduli_along_x_y_z_GPa": [40.9, 40.9, 11.6], "linear_compressibilities_along_x_y_z_per_TPa": [-1.14, -1.14, 37.5], "longitudinal_sound_speed_km_per_s": 3.62, "transverse_sound_speed_km_per_s": 1.83, "mean_sound_speed_km_per_s": 2.05, "debye_temperature_K": 220, "minimum_lattice_thermal_conductivity_W_per_m_K": 0.53}, "ground_state": {"method": "r²SCAN", "program": "dft", "energy_above_hull_meV_per_atom": 68, "magnetic_order": "none"}, "notes_on_the_results": {"notes": ["The crystal is so anisotropic that its polycrystal's bulk modulus, and what follows from that, is only a rough guide.", "The remaining notes are on the crystal's structure and ground state.", "Learned potentials relaxed some other structures of this formula and put them higher, and DFT didn't calculate them, so one may still be lower."]}, "run_times": {"this_property": ["r²SCAN relaxation in a fixed cell for the elastic constants, 5 runs (24 atoms, 54 k-points): from 15 s (4 steps) to 86 s (7 steps) on 16 vCPUs (Intel Xeon), summing to 4.9 min."]}}